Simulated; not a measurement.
{"material": "P-62m Pd₂Si(10-10) on P2₁/m TiS₃(001)", "family": "metals on semiconductors and insulators", "design": {"substrate": "TiS3", "film": "Pd2Si", "fit": 1}, "method": "One abrupt interface between two stoichiometric slabs in vacuum, at 0 K, with the film strained to the substrate. Each crystal was relaxed beforehand in r²SCAN+rVV10 in VASP. The learned potential PET-MAD ranked its faces and endings, and with D3 chose the arrangement, and but for a ferromagnet set the film's thinning and inner displacements and each slab's far face, which DFT holds as they are. r²SCAN+rVV10 in our DFT code (PAW, 480 eV, dipole correction) relaxed up to 6 Å on each side of the interface, and the same atoms of each slab alone, for up to three pairs of endings. The values are those of the pair with the highest work of separation less what its two cuts cost in the potential. Band edges are those of the unstrained bulk crystals in HSE06, plus any spin–orbit shift from r²SCAN in VASP, lined up by the atoms' potentials in each slab's middle, and followed to the interface along any field there.", "check_against_measurements": {"summary": "The barriers were compared with published measurements on 249 pairs, whatever face was measured and with a pair's two barriers related by its measured gap, and were 0.45 eV off for electrons and 0.53 for holes (root mean square), with the largest misses on wide gaps. Their differences between two substrates under one metal beat predicting none, though for electrons only narrowly without the gaps of over 5 eV, but those between two metals on one substrate didn't: they were 0.44 eV off against 0.38, though 70% of those measured at 0.2 eV or more had the right sign. The works were compared with those of 62 pairs, mostly from liquid drops on ceramics or glass and then raised by 28% (the median by which the solid metals' calculated surface energies exceed their liquids' measured surface tensions), and were 0.76 J/m² too high on average, most of all on nitrides, SiC and diamond, and their differences were worse than predicting none (1.04 against 0.54 J/m²). The dipole is unchecked. Where two metals' barriers were calculated to differ by 0.65 eV or more, the measured difference was typically a third of that, so a ranking of metals is the calculation's, and may not hold in real contacts. The 25 electron barriers that were calculated at 0.6 eV or less, with 1.5 eV or more for holes, were 0.5 eV too low on average. About a fifth of the library was added after this comparison: most of its magnets, ordered alloys and semimetals, every crystal of over 24 atoms, and those with Pr, Nd or a noble gas. Eleven electron barriers with those metals, seven of them Cr's, were then 0.77 eV off, or 0.43 without Cr on BN, which was 2.2 eV too low. Three more were stopped unfinished.", "properties": {"electron barrier": {"bar": "missed, with an error in a change of substrate of 0.63 eV, against a bar of 0.40 and 1.31 for predicting no change", "least_change_taken_as_resolved": "0.65 eV"}, "hole barrier": {"bar": "missed, with an error in a change of substrate of 0.80 eV, against a bar of 0.40 and 1.71 for predicting no change", "least_change_taken_as_resolved": "0.8 eV"}}, "failed": {"a barrier's change between two metals on one substrate": "an error of 0.44 eV, against a bar of 0.40 and 0.38 for predicting no change", "work of separation": "an error in a change of 1.04 J/m², against a bar of 0.45 and 0.54 for predicting no change"}}, "warnings": ["Nothing tests whether the two crystals would react, or whether this interface could be grown. Other faces, endings or oxygen contents can give very different values."], "caution": "Some of these results are doubtful; see the notes after them.", "substrate": {"formula": "TiS3", "space_group": "P2_1/m", "lattice_lengths_A": [4.988, 3.403, 8.81], "face": "(001)", "cells_in_the_ending": 1, "outer_planes_before_relaxing": "S₂, Ti at 1.5 Å, S at 2.4 Å", "hse06_gap_eV": 1.09, "spin_orbit_coupling_included": false, "bare_ionisation_energy_eV": 5.85, "bare_electron_affinity_eV": 4.76}, "film": {"formula": "Pd2Si", "space_group": "P-62m", "lattice_lengths_A": [6.466, 6.466, 3.492], "face": "(10-10)", "cells_in_the_ending": 1, "outer_planes_before_relaxing": "Pd, Si at 0.3 Å, Pd at 0.7 Å, Pd₂Si at 2.2 Å", "bare_work_function_eV": 4.79}, "fit": "3 cells of Pd₂Si(10-10) on 4 of TiS₃(001), with [0001] along [010], in 67.9 Å² and 177 atoms; the film is strained by +2.9% and −2.5% in the plane and +0.0% along its normal", "values": {"electron_barrier_eV": 0.29, "hole_barrier_eV": 0.8, "work_of_separation_J_per_m2": 0.88, "shortest_distance_across_A": 2.32, "interface_dipole_eV": -0.26}, "standard_errors": {"electron_barrier_eV": 0.2, "hole_barrier_eV": 0.2}, "definitions": {"electron_barrier_eV": "The substrate's conduction edge less the Fermi level.", "hole_barrier_eV": "The Fermi level less the substrate's valence edge.", "work_of_separation_J_per_m2": "The energy to part the interface into two relaxed slabs, with the film still strained.", "shortest_distance_across_A": "The shortest distance between an atom of the substrate and one of the film.", "interface_dipole_eV": "How far joining raises the film's levels against the substrate's, from where a common vacuum level puts them.", "standard_errors": "Rough allowances for tied endings, a field in a slab or charge in r²SCAN's bands. They aren't statistical, and leave out the method's own error."}, "search": ["the learned potential PET-MAD, with D3's dispersion, relaxed 48 placings of 3 pairs of endings, and has a work of separation of 1.08 J/m² for this one", "TiS₃ ends, before relaxing and in one cell of its face, in S₂, Ti at 1.5 Å, S at 2.4 Å", "Pd₂Si ends, before relaxing and in one cell of its face, in Pd, Si at 0.3 Å, Pd at 0.7 Å, Pd₂Si at 2.2 Å"], "other_endings": ["in the same DFT with Pd₂Si ending in Pd, Si at 0.4 Å, Pd at 0.7 Å, Pd at 1.9 Å, which ranks 0.13 J/m² behind: electron barrier 0.14 eV, hole barrier 0.95 eV, dipole −0.20 eV and work of separation 0.89 J/m²", "in the same DFT with Pd₂Si ending in Pd₂Si, Pd at 1.5 Å, Si at 1.9 Å, Pd at 2.2 Å, which ranks 0.14 J/m² behind: electron barrier 0.29 eV, hole barrier 0.80 eV, dipole −0.36 eV and work of separation 0.88 J/m²"], "bonding": "shortest distance across 2.32 Å (Si–S, the film's atom first); contacts within 1.17 times their covalent radii and 0.7 Å of both atoms' shortest: Si–S 2.9 per nm² at 2.32–2.33 Å, Pd–S 8.8 per nm² at 2.46–2.73 Å", "structure": {"cell_A": [[3.403, 0.0, 0.0], [0.0, 19.952, 0.0], [0.0, 0.0, 53.76]], "symbols": "S S Ti S S Ti S S S S Ti S S Ti S S S S Ti S S Ti S S S S Ti S S Ti S S S S Ti S S Ti S S S S Ti S S Ti S S S S Ti S S Ti S S S S Ti S S Ti S S S S Ti S S Ti S S S S Ti S S Ti S S S S Ti S S Ti S S S S Ti S S Ti S S Pd Si Pd Pd Pd Si Pd Si Pd Pd Si Pd Pd Pd Si Pd Si Pd Pd Si Pd Pd Pd Si Pd Si Pd Pd Si Pd Pd Pd Si Pd Si Pd Pd Si Pd Pd Pd Si Pd Si Pd Pd Si Pd Pd Pd Si Pd Si Pd Pd Si Pd Pd Pd Si Pd Si Pd Pd Si Pd Pd Pd Si Pd Si Pd Pd Si Pd Pd Pd Si Pd Si Pd", "substrate_atoms": 96, "positions_from_the_learned_potential_A": [[0.86, 4.88, 6.7], [0.84, 1.92, 6.7], [2.55, 0.9, 8.2], [2.55, 3.4, 9.1], [0.85, 0.9, 9.96], [0.85, 3.39, 10.86], [2.55, 2.37, 12.34], [2.55, 4.4, 12.37], [0.85, 1.03, 15.41], [0.85, 3.06, 15.43], [2.55, 2.03, 16.92], [2.55, 4.53, 17.82], [0.85, 2.03, 18.7], [0.85, 4.53, 19.59], [2.55, 3.51, 21.08], [2.55, 0.55, 21.11], [0.85, 2.17, 24.14], [0.85, 4.2, 24.17], [2.55, 3.17, 25.66], [2.58, 0.74, 26.76], [0.88, 3.23, 27.44], [0.89, 0.88, 28.58], [2.62, 4.48, 29.77], [2.68, 2.29, 29.94], [0.86, 9.86, 6.7], [0.84, 6.91, 6.7], [2.55, 5.89, 8.2], [2.55, 8.39, 9.1], [0.85, 5.89, 9.96], [0.85, 8.38, 10.86], [2.55, 7.36, 12.34], [2.55, 9.39, 12.37], [0.85, 6.02, 15.41], [0.85, 8.05, 15.43], [2.55, 7.02, 16.92], [2.55, 9.52, 17.82], [0.85, 7.02, 18.7], [0.85, 9.52, 19.59], [2.55, 8.49, 21.08], [2.55, 5.53, 21.11], [0.85, 7.16, 24.14], [0.85, 9.18, 24.17], [2.55, 8.16, 25.66], [2.54, 5.68, 26.56], [0.85, 8.18, 27.4], [0.84, 5.69, 28.34], [2.64, 9.61, 29.85], [2.43, 6.98, 29.65], [0.86, 14.85, 6.7], [0.84, 11.9, 6.7], [2.55, 10.88, 8.2], [2.55, 13.37, 9.1], [0.85, 10.88, 9.96], [0.85, 13.37, 10.86], [2.55, 12.34, 12.34], [2.55, 14.37, 12.37], [0.85, 11.01, 15.41], [0.85, 13.04, 15.43], [2.55, 12.01, 16.92], [2.55, 14.51, 17.82], [0.85, 12.01, 18.7], [0.85, 14.51, 19.59], [2.55, 13.48, 21.08], [2.55, 10.52, 21.11], [0.85, 12.14, 24.14], [0.85, 14.17, 24.17], [2.55, 13.15, 25.66], [2.6, 10.64, 26.54], [0.85, 13.12, 27.39], [0.92, 10.62, 28.28], [2.29, 14.49, 29.68], [2.7, 11.72, 29.77], [0.86, 19.84, 6.7], [0.84, 16.88, 6.7], [2.55, 15.87, 8.2], [2.55, 18.36, 9.1], [0.85, 15.86, 9.96], [0.85, 18.36, 10.86], [2.55, 17.33, 12.34], [2.55, 19.36, 12.37], [0.85, 15.99, 15.41], [0.85, 18.02, 15.43], [2.55, 17.0, 16.92], [2.55, 19.5, 17.82], [0.85, 17.0, 18.7], [0.85, 19.49, 19.59], [2.55, 18.47, 21.08], [2.55, 15.51, 21.11], [0.85, 17.13, 24.14], [0.85, 19.16, 24.17], [2.55, 18.13, 25.66], [2.5, 15.64, 26.5], [0.84, 18.1, 27.43], [0.78, 15.64, 28.22], [2.58, 19.4, 29.85], [2.56, 16.55, 29.85], [1.4, 0.45, 47.06], [3.1, 18.74, 46.78], [3.1, 16.3, 46.59], [1.4, 18.03, 45.05], [3.1, 0.42, 44.91], [1.4, 15.46, 45.13], [3.1, 16.34, 43.57], [3.11, 18.74, 43.15], [1.4, 0.94, 42.77], [1.4, 17.49, 41.66], [3.1, 2.14, 41.32], [3.1, 19.67, 40.94], [1.4, 1.46, 39.46], [3.1, 17.01, 39.46], [1.4, 18.77, 39.46], [3.1, 19.66, 37.97], [3.1, 15.44, 37.59], [1.4, 17.49, 37.25], [1.41, 0.96, 36.17], [3.1, 18.71, 35.79], [3.1, 16.34, 35.31], [1.4, 18.04, 33.82], [3.12, 0.36, 34.04], [1.39, 15.46, 33.82], [3.09, 16.37, 32.27], [3.1, 18.78, 32.13], [1.41, 0.51, 31.85], [1.4, 7.1, 47.06], [3.1, 5.44, 46.78], [3.1, 3.0, 46.59], [1.4, 4.73, 45.05], [3.1, 7.07, 44.91], [1.4, 2.16, 45.13], [3.1, 3.04, 43.57], [3.11, 5.44, 43.15], [1.4, 7.59, 42.77], [1.4, 4.19, 41.66], [3.1, 8.79, 41.32], [3.1, 6.36, 40.94], [1.4, 8.11, 39.46], [3.1, 3.7, 39.46], [1.4, 5.47, 39.46], [3.1, 6.36, 37.97], [3.1, 2.14, 37.59], [1.4, 4.18, 37.25], [1.41, 7.59, 36.13], [3.09, 5.43, 35.78], [3.1, 3.06, 35.33], [1.38, 4.66, 33.72], [3.11, 6.98, 33.99], [1.4, 2.09, 33.89], [3.09, 2.81, 32.36], [3.05, 5.27, 32.06], [1.39, 6.98, 31.83], [1.4, 13.76, 47.06], [3.1, 12.09, 46.78], [3.1, 9.65, 46.59], [1.4, 11.38, 45.05], [3.1, 13.72, 44.91], [1.4, 8.81, 45.13], [3.1, 9.69, 43.57], [3.11, 12.09, 43.15], [1.4, 14.24, 42.77], [1.4, 10.84, 41.66], [3.1, 15.44, 41.32], [3.1, 13.01, 40.94], [1.4, 14.76, 39.46], [3.1, 10.35, 39.46], [1.4, 12.12, 39.46], [3.1, 13.01, 37.97], [3.1, 8.79, 37.59], [1.4, 10.83, 37.25], [1.41, 14.25, 36.15], [3.09, 12.08, 35.77], [3.1, 9.71, 35.3], [1.39, 11.35, 33.69], [3.11, 13.68, 34.03], [1.39, 8.72, 33.83], [3.08, 9.49, 32.32], [3.08, 12.08, 32.12], [1.4, 13.87, 31.89]], "relaxed_positions_A": [[0.86, 4.88, 6.7], [0.84, 1.92, 6.7], [2.55, 0.9, 8.2], [2.55, 3.4, 9.1], [0.85, 0.9, 9.96], [0.85, 3.39, 10.86], [2.55, 2.37, 12.34], [2.55, 4.4, 12.37], [0.85, 1.03, 15.41], [0.85, 3.06, 15.43], [2.55, 2.03, 16.92], [2.55, 4.53, 17.82], [0.85, 2.03, 18.7], [0.85, 4.53, 19.59], [2.55, 3.51, 21.08], [2.55, 0.55, 21.11], [0.85, 2.17, 24.14], [0.85, 4.2, 24.17], [2.55, 3.17, 25.66], [2.52, 0.72, 26.54], [0.86, 3.21, 27.43], [0.78, 0.79, 28.28], [2.74, 4.49, 29.82], [2.62, 1.82, 29.87], [0.86, 9.86, 6.7], [0.84, 6.91, 6.7], [2.55, 5.89, 8.2], [2.55, 8.39, 9.1], [0.85, 5.89, 9.96], [0.85, 8.38, 10.86], [2.55, 7.36, 12.34], [2.55, 9.39, 12.37], [0.85, 6.02, 15.41], [0.85, 8.05, 15.43], [2.55, 7.02, 16.92], [2.55, 9.52, 17.82], [0.85, 7.02, 18.7], [0.85, 9.52, 19.59], [2.55, 8.49, 21.08], [2.55, 5.53, 21.11], [0.85, 7.16, 24.14], [0.85, 9.18, 24.17], [2.55, 8.16, 25.66], [2.57, 5.7, 26.63], [0.85, 8.18, 27.41], [0.88, 5.8, 28.42], [2.6, 9.29, 29.84], [2.49, 7.13, 29.75], [0.86, 14.85, 6.7], [0.84, 11.9, 6.7], [2.55, 10.88, 8.2], [2.55, 13.37, 9.1], [0.85, 10.88, 9.96], [0.85, 13.37, 10.86], [2.55, 12.34, 12.34], [2.55, 14.37, 12.37], [0.85, 11.01, 15.41], [0.85, 13.04, 15.43], [2.55, 12.01, 16.92], [2.55, 14.51, 17.82], [0.85, 12.01, 18.7], [0.85, 14.51, 19.59], [2.55, 13.48, 21.08], [2.55, 10.52, 21.11], [0.85, 12.14, 24.14], [0.85, 14.17, 24.17], [2.55, 13.15, 25.66], [2.6, 10.64, 26.63], [0.86, 13.15, 27.42], [0.93, 10.56, 28.43], [2.41, 14.57, 29.79], [2.72, 11.84, 29.78], [0.86, 19.84, 6.7], [0.84, 16.88, 6.7], [2.55, 15.87, 8.2], [2.55, 18.36, 9.1], [0.85, 15.86, 9.96], [0.85, 18.36, 10.86], [2.55, 17.33, 12.34], [2.55, 19.36, 12.37], [0.85, 15.99, 15.41], [0.85, 18.02, 15.43], [2.55, 17.0, 16.92], [2.55, 19.5, 17.82], [0.85, 17.0, 18.7], [0.85, 19.49, 19.59], [2.55, 18.47, 21.08], [2.55, 15.51, 21.11], [0.85, 17.13, 24.14], [0.85, 19.16, 24.17], [2.55, 18.13, 25.66], [2.53, 15.65, 26.54], [0.83, 18.15, 27.43], [0.82, 15.64, 28.3], [2.36, 19.64, 29.72], [2.58, 16.66, 29.86], [1.45, 0.3, 47.2], [3.15, 18.58, 46.91], [3.15, 16.15, 46.73], [1.45, 17.88, 45.19], [3.15, 0.26, 45.04], [1.45, 15.3, 45.26], [3.15, 16.18, 43.71], [3.16, 18.58, 43.29], [1.45, 0.78, 42.9], [1.45, 17.33, 41.8], [3.15, 1.98, 41.45], [3.15, 19.51, 41.08], [1.45, 1.3, 39.59], [3.15, 16.85, 39.59], [1.45, 18.61, 39.59], [3.15, 19.5, 38.1], [3.15, 15.28, 37.73], [1.45, 17.33, 37.38], [1.46, 0.92, 36.35], [3.17, 18.55, 35.95], [3.16, 16.12, 35.48], [1.48, 17.85, 34.16], [3.19, 0.25, 34.24], [1.44, 15.21, 33.95], [3.13, 16.17, 32.49], [3.23, 18.52, 32.52], [1.52, 0.14, 32.05], [1.45, 6.95, 47.2], [3.15, 5.28, 46.91], [3.15, 2.85, 46.73], [1.45, 4.57, 45.19], [3.15, 6.91, 45.04], [1.45, 2.0, 45.26], [3.15, 2.88, 43.71], [3.16, 5.28, 43.29], [1.45, 7.43, 42.9], [1.45, 4.03, 41.8], [3.15, 8.63, 41.45], [3.15, 6.21, 41.08], [1.45, 7.95, 39.59], [3.15, 3.55, 39.59], [1.45, 5.31, 39.59], [3.15, 6.2, 38.1], [3.15, 1.98, 37.73], [1.45, 4.03, 37.38], [1.45, 7.49, 36.27], [3.16, 5.32, 35.89], [3.15, 2.98, 35.4], [1.43, 4.52, 33.69], [3.16, 6.85, 34.11], [1.46, 1.99, 33.95], [3.15, 2.59, 32.37], [3.11, 5.1, 32.04], [1.46, 6.84, 31.96], [1.45, 13.6, 47.2], [3.15, 11.93, 46.91], [3.15, 9.5, 46.73], [1.45, 11.22, 45.19], [3.15, 13.56, 45.04], [1.45, 8.65, 45.26], [3.15, 9.53, 43.71], [3.16, 11.93, 43.29], [1.45, 14.08, 42.9], [1.45, 10.68, 41.8], [3.15, 15.28, 41.45], [3.15, 12.86, 41.08], [1.45, 14.6, 39.59], [3.15, 10.2, 39.59], [1.45, 11.96, 39.59], [3.15, 12.85, 38.1], [3.15, 8.63, 37.73], [1.45, 10.68, 37.38], [1.45, 14.05, 36.26], [3.16, 11.93, 35.89], [3.13, 9.59, 35.39], [1.41, 11.2, 33.7], [3.14, 13.47, 34.11], [1.42, 8.6, 33.89], [3.1, 9.34, 32.36], [3.09, 11.86, 32.07], [1.43, 13.64, 31.97]], "largest_force_eV_per_A": 0.017}, "notes_on_the_results": {"known_limit": "The crystals have begun to react or mix, which the values include, where atoms have lost at least half of their shortest bonds to their own crystal and are bonded to the other: 1 S of TiS₃ (from S to Si). Against measurements of liquid metals on crystals with a gap, this method's works of separation did worse than predicting no change. They are those of ideal, clean faces, and can be many times the measured ones, above all on diamond, SiC and nitrides. Where a line on other endings gives only their values, their warnings weren't printed. Such an ending may have a field, charge in its bands, next to no gap or rearranged atoms, as about half of those in a test of junctions did.", "warnings": ["The Fermi level has reached r²SCAN's own conduction band, whose carriers hold it back, so the barriers are less sure. The edges are read just behind the relaxed atoms."]}, "run_times": ["structure search with the learned potential PET-MAD and D3 (177 atoms): 308 s on 16 vCPUs (AMD EPYC).", "r²SCAN+rVV10 potentials and edges of a bulk crystal in our DFT code (8 atoms): 4 s on 16 vCPUs (AMD EPYC).", "HSE06 band edges of a bulk crystal in our DFT code (8 atoms): 6 s on 16 vCPUs (AMD EPYC).", "r²SCAN+rVV10 relaxation of a slab in our DFT code, 7 runs (81 to 177 atoms): 102 to 1,966 s each on 16 vCPUs (AMD EPYC, Intel Xeon).", "r²SCAN+rVV10 single point of a slab in our DFT code, 3 runs (177 atoms): 291 to 389 s each on 60 vCPUs (AMD EPYC).", "r²SCAN+rVV10 single point of a slab in our DFT code, 4 runs (81 to 96 atoms): 115 to 182 s each on 16 vCPUs (AMD EPYC, Intel Xeon)."]}